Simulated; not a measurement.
{"material": "Pm-3m ScF₃(110) on P2₁/m ZrS₃(001)", "family": "junctions of semiconductors and insulators", "design": {"substrate": "ZrS3", "film": "ScF3", "fit": 1}, "method": "One abrupt interface between two stoichiometric slabs in vacuum, at 0 K, with the film strained to the substrate. Indices are on the axes of each space group's standard setting. Each crystal was relaxed beforehand in r²SCAN+rVV10 in VASP. The learned potential PET-MAD ranked its faces and endings, and with D3 chose the arrangement, and but for magnetic metals and some other magnets set the film's thinning and inner displacements and each slab's far face, which DFT holds as they are. r²SCAN+rVV10 in our DFT code (PAW, 480 eV, dipole correction) relaxed up to 6 Å on each side of the interface, and the same atoms of each slab alone, for up to three pairs of endings. The values are those of the pair with the highest work of separation less the cost of its two cuts, which is the potential's less what the bare slabs gain in DFT. Band edges are those of the unstrained bulk crystals in HSE06, plus any spin–orbit shift from r²SCAN in VASP, lined up by the atoms' potentials in each slab's middle, and followed to the interface along any field there.", "check_against_measurements": {"summary": "The valence offsets were compared with published measurements on 103 pairs, whatever face was measured, and the conduction offsets on 40, many of them derived from measured gaps. They were 0.91 and 0.93 eV off (root mean square). Half of the valence offsets were within 0.38 eV, but 19 missed by over 1 eV, and the worst by 3.9 eV. Sorted afterwards, those with a face that is said to be made neutral by a partly filled plane, or with a warning of a field, did no better than predicting no change, and those with a gap of over 6 eV were about 1.2 eV off. The work and the dipole are unchecked. About a fifth of the library was added after this comparison: most of its magnets, ordered alloys and semimetals, every crystal of over 24 atoms, and those with Pr, Nd or a noble gas.", "properties": {"valence offset": {"bar": "missed, with a mean error in a change of 0.92 eV, against a bar of 0.35 and 1.76 for predicting no change", "least_change_taken_as_resolved": "0.95 eV"}, "conduction offset": {"bar": "missed, with a mean error in a change of 0.70 eV, against a bar of 0.35 and 1.42 for predicting no change", "least_change_taken_as_resolved": "0.95 eV"}}}, "warnings": ["Nothing tests how far the two crystals would react in time, or whether this interface could be grown. Other faces, endings or oxygen contents can give very different values."], "caution": "Some of these results are doubtful; see the notes after them.", "substrate": {"formula": "ZrS3", "space_group": "P2_1/m", "lattice_lengths_A": [5.143, 3.637, 9.022], "face": "(001)", "cells_in_the_ending": 1, "outer_planes_before_relaxing": "S₂, Zr at 1.6 Å, S at 2.5 Å", "on_the_relaxed_bare_face": "each element's outermost atom lies at a depth of 0.0 Å for S and 1.6 Å for Zr", "hse06_gap_eV": 1.97, "r2scan_rvv10_gap_without_spin_orbit_coupling_eV": 1.43, "spin_orbit_coupling_included": true, "bare_ionisation_energy_eV": 6.61, "bare_electron_affinity_eV": 4.64}, "film": {"formula": "ScF3", "space_group": "Pm-3m", "lattice_lengths_A": [4.032, 4.032, 4.032], "face": "(110)", "cells_in_the_ending": 1, "outer_planes_before_relaxing": "F, ScF at 1.4 Å, F₂ at 2.9 Å (the cut goes through a plane of F₂, and leaves it partly filled, with F)", "on_the_relaxed_bare_face": "each element's outermost atom lies at a depth of 0.0 Å for F and 1.8 Å for Sc", "note": "The lattice lengths are the unstrained crystal's, and the bare levels the strained film's.", "hse06_gap_eV": 8.79, "r2scan_rvv10_gap_without_spin_orbit_coupling_eV": 6.98, "spin_orbit_coupling_included": false, "bare_ionisation_energy_eV": 13.0, "bare_electron_affinity_eV": 4.21}, "fit": "3 cells of ScF₃(110) on 4 of ZrS₃(001), with [1-11] along [010], in 74.8 Å² and 180 atoms; the film is strained by +4.2% and +4.2% in the plane and −3.4% along its normal", "values": {"valence_offset_eV": -6.49, "conduction_offset_eV": 0.33, "work_of_separation_J_per_m2": 0.09, "shortest_distance_across_A": 2.99, "interface_dipole_eV": -0.11, "alignment": "straddling (type I), with the lower conduction edge in ZrS₃ and the higher valence edge in ZrS₃"}, "standard_errors": {}, "definitions": {"valence_offset_eV": "The film's valence edge less the substrate's.", "conduction_offset_eV": "The film's conduction edge less the substrate's.", "work_of_separation_J_per_m2": "The energy to part the interface into two relaxed slabs, with the film still strained.", "shortest_distance_across_A": "The shortest distance between an atom of the substrate and one of the film.", "interface_dipole_eV": "How far joining raises the film's levels against the substrate's, from where a common vacuum level puts them."}, "search": ["the learned potential PET-MAD, with D3's dispersion, relaxed 32 placings, and has a work of separation of 0.14 J/m² for this one", "ZrS₃ ends, before relaxing and in one cell of its face, in S₂, Zr at 1.6 Å, S at 2.5 Å", "ScF₃ ends, before relaxing and in one cell of its face, in F, ScF at 1.4 Å, F₂ at 2.9 Å (the cut goes through a plane of F₂, and leaves it partly filled, with F)"], "other_endings": [], "bonding": "shortest distance across 2.99 Å (F–S, the film's atom first); contacts within 1.17 times their covalent radii and 0.7 Å of both atoms' shortest: none", "structure": {"cell_A": [[7.273, 0.0, 0.0], [0.0, 10.286, 0.0], [0.0, 0.0, 60.48]], "symbols": "S S Zr S S Zr S S S S Zr S S Zr S S S S Zr S S Zr S S S S Zr S S Zr S S S S Zr S S Zr S S S S Zr S S Zr S S S S Zr S S Zr S S S S Zr S S Zr S S S S Zr S S Zr S S S S Zr S S Zr S S S S Zr S S Zr S S S S Zr S S Zr S S F Sc F F F Sc F F F Sc F F F Sc F F F Sc F F F Sc F F F Sc F F F Sc F F F Sc F F F Sc F F F Sc F F F Sc F F F Sc F F F Sc F F F Sc F F F Sc F F F Sc F F F Sc F F F Sc F F F Sc F F F Sc F F", "substrate_atoms": 96, "positions_from_the_learned_potential_A": [[0.91, 5.06, 7.04], [0.9, 1.98, 7.04], [2.73, 0.95, 8.61], [2.73, 3.52, 9.52], [0.91, 0.94, 10.48], [0.91, 3.52, 11.39], [2.73, 2.47, 12.95], [2.73, 4.54, 12.97], [0.91, 1.09, 15.99], [0.91, 3.15, 16.01], [2.73, 2.11, 17.57], [2.73, 4.68, 18.46], [0.91, 2.11, 19.44], [0.91, 4.68, 20.33], [2.73, 3.64, 21.89], [2.73, 0.56, 21.91], [0.91, 2.25, 24.93], [0.91, 4.31, 24.95], [2.73, 3.27, 26.51], [2.72, 0.7, 27.41], [0.91, 3.27, 28.37], [0.9, 0.7, 29.29], [2.74, 4.82, 30.85], [2.72, 1.73, 30.84], [0.91, 10.2, 7.04], [0.9, 7.12, 7.04], [2.73, 6.09, 8.61], [2.73, 8.66, 9.52], [0.91, 6.08, 10.48], [0.91, 8.66, 11.39], [2.73, 7.62, 12.95], [2.73, 9.68, 12.97], [0.91, 6.23, 15.99], [0.91, 8.29, 16.01], [2.73, 7.25, 17.57], [2.73, 9.82, 18.46], [0.91, 7.25, 19.44], [0.91, 9.82, 20.33], [2.73, 8.78, 21.89], [2.73, 5.7, 21.91], [0.91, 7.39, 24.93], [0.91, 9.46, 24.95], [2.73, 8.42, 26.51], [2.73, 5.84, 27.42], [0.91, 8.41, 28.37], [0.92, 5.84, 29.3], [2.72, 9.95, 30.85], [2.73, 6.88, 30.85], [4.55, 5.06, 7.04], [4.54, 1.98, 7.04], [6.36, 0.95, 8.61], [6.36, 3.52, 9.52], [4.54, 0.94, 10.48], [4.55, 3.52, 11.39], [6.36, 2.47, 12.95], [6.36, 4.54, 12.97], [4.55, 1.09, 15.99], [4.55, 3.15, 16.01], [6.36, 2.11, 17.57], [6.36, 4.68, 18.46], [4.55, 2.11, 19.44], [4.55, 4.68, 20.33], [6.36, 3.64, 21.89], [6.36, 0.56, 21.91], [4.55, 2.25, 24.93], [4.55, 4.31, 24.95], [6.36, 3.27, 26.51], [6.36, 0.71, 27.41], [4.55, 3.28, 28.37], [4.54, 0.71, 29.28], [6.37, 4.8, 30.85], [6.36, 1.69, 30.88], [4.55, 10.2, 7.04], [4.54, 7.12, 7.04], [6.36, 6.09, 8.61], [6.36, 8.66, 9.52], [4.54, 6.08, 10.48], [4.55, 8.66, 11.39], [6.36, 7.62, 12.95], [6.36, 9.68, 12.97], [4.55, 6.23, 15.99], [4.55, 8.29, 16.01], [6.36, 7.25, 17.57], [6.36, 9.82, 18.46], [4.55, 7.25, 19.44], [4.55, 9.82, 20.33], [6.36, 8.78, 21.89], [6.36, 5.7, 21.91], [4.55, 7.39, 24.93], [4.55, 9.46, 24.95], [6.36, 8.42, 26.51], [6.37, 5.84, 27.42], [4.55, 8.42, 28.37], [4.55, 5.85, 29.3], [6.34, 9.91, 30.77], [6.38, 6.87, 30.86], [7.01, 10.25, 53.44], [7.01, 10.27, 51.62], [0.94, 1.69, 51.48], [3.25, 7.76, 50.46], [1.06, 9.32, 50.47], [2.15, 8.54, 48.99], [3.36, 10.25, 48.95], [0.94, 9.39, 47.63], [3.36, 7.68, 47.63], [7.0, 10.25, 46.26], [0.94, 1.68, 46.26], [3.36, 7.68, 44.88], [0.94, 9.39, 44.88], [2.15, 8.54, 43.5], [3.36, 10.25, 43.5], [0.94, 9.39, 42.12], [3.36, 7.68, 42.12], [7.0, 10.25, 40.75], [0.94, 1.68, 40.75], [3.36, 7.68, 39.37], [0.94, 9.39, 39.37], [2.16, 8.54, 38.04], [3.36, 10.25, 38.04], [1.07, 9.28, 36.52], [3.25, 7.75, 36.53], [7.02, 10.26, 35.44], [0.94, 1.68, 35.6], [7.1, 10.29, 33.61], [2.16, 3.4, 53.44], [2.16, 3.41, 51.62], [3.36, 5.12, 51.48], [5.68, 0.9, 50.46], [3.48, 2.46, 50.47], [4.58, 1.69, 48.99], [5.78, 3.4, 48.95], [3.36, 2.54, 47.63], [5.79, 0.82, 47.63], [2.15, 3.39, 46.26], [3.36, 5.11, 46.26], [5.79, 0.82, 44.88], [3.36, 2.54, 44.88], [4.57, 1.68, 43.5], [5.79, 3.39, 43.5], [3.36, 2.54, 42.12], [5.79, 0.82, 42.12], [2.15, 3.39, 40.75], [3.36, 5.11, 40.75], [5.79, 0.82, 39.37], [3.36, 2.54, 39.37], [4.58, 1.69, 38.04], [5.79, 3.4, 38.04], [3.5, 2.46, 36.52], [5.65, 0.9, 36.52], [2.15, 3.41, 35.42], [3.37, 5.11, 35.51], [2.03, 3.4, 33.59], [4.58, 6.83, 53.44], [4.59, 6.84, 51.62], [5.79, 8.55, 51.48], [0.83, 4.33, 50.46], [5.9, 5.89, 50.47], [7.0, 5.11, 48.99], [0.93, 6.82, 48.95], [5.79, 5.96, 47.63], [0.94, 4.25, 47.63], [4.57, 6.82, 46.26], [5.79, 8.54, 46.26], [0.94, 4.25, 44.88], [5.79, 5.96, 44.88], [7.0, 5.11, 43.5], [0.94, 6.82, 43.5], [5.79, 5.96, 42.12], [0.94, 4.25, 42.12], [4.57, 6.82, 40.75], [5.79, 8.54, 40.75], [0.94, 4.25, 39.37], [5.79, 5.96, 39.37], [7.0, 5.12, 38.04], [0.94, 6.82, 38.05], [5.91, 5.88, 36.52], [0.82, 4.35, 36.53], [4.59, 6.83, 35.4], [5.79, 8.55, 35.51], [4.57, 6.81, 33.56]], "relaxed_positions_A": [[0.91, 5.06, 7.04], [0.9, 1.98, 7.04], [2.73, 0.95, 8.61], [2.73, 3.52, 9.52], [0.91, 0.94, 10.48], [0.91, 3.52, 11.39], [2.73, 2.47, 12.95], [2.73, 4.54, 12.97], [0.91, 1.09, 15.99], [0.91, 3.15, 16.01], [2.73, 2.11, 17.57], [2.73, 4.68, 18.46], [0.91, 2.11, 19.44], [0.91, 4.68, 20.33], [2.73, 3.64, 21.89], [2.73, 0.56, 21.91], [0.91, 2.25, 24.93], [0.91, 4.31, 24.95], [2.73, 3.27, 26.51], [2.72, 0.7, 27.41], [0.91, 3.27, 28.38], [0.9, 0.7, 29.28], [2.74, 4.82, 30.85], [2.72, 1.74, 30.85], [0.91, 10.2, 7.04], [0.9, 7.12, 7.04], [2.73, 6.09, 8.61], [2.73, 8.66, 9.52], [0.91, 6.08, 10.48], [0.91, 8.66, 11.39], [2.73, 7.62, 12.95], [2.73, 9.68, 12.97], [0.91, 6.23, 15.99], [0.91, 8.29, 16.01], [2.73, 7.25, 17.57], [2.73, 9.82, 18.46], [0.91, 7.25, 19.44], [0.91, 9.82, 20.33], [2.73, 8.78, 21.89], [2.73, 5.7, 21.91], [0.91, 7.39, 24.93], [0.91, 9.46, 24.95], [2.73, 8.42, 26.51], [2.73, 5.85, 27.41], [0.91, 8.42, 28.38], [0.92, 5.84, 29.28], [2.72, 9.96, 30.86], [2.73, 6.89, 30.84], [4.55, 5.06, 7.04], [4.54, 1.98, 7.04], [6.36, 0.95, 8.61], [6.36, 3.52, 9.52], [4.54, 0.94, 10.48], [4.55, 3.52, 11.39], [6.36, 2.47, 12.95], [6.36, 4.54, 12.97], [4.55, 1.09, 15.99], [4.55, 3.15, 16.01], [6.36, 2.11, 17.57], [6.36, 4.68, 18.46], [4.55, 2.11, 19.44], [4.55, 4.68, 20.33], [6.36, 3.64, 21.89], [6.36, 0.56, 21.91], [4.55, 2.25, 24.93], [4.55, 4.31, 24.95], [6.36, 3.27, 26.51], [6.36, 0.71, 27.41], [4.55, 3.28, 28.38], [4.54, 0.71, 29.28], [6.37, 4.8, 30.85], [6.36, 1.7, 30.89], [4.55, 10.2, 7.04], [4.54, 7.12, 7.04], [6.36, 6.09, 8.61], [6.36, 8.66, 9.52], [4.54, 6.08, 10.48], [4.55, 8.66, 11.39], [6.36, 7.62, 12.95], [6.36, 9.68, 12.97], [4.55, 6.23, 15.99], [4.55, 8.29, 16.01], [6.36, 7.25, 17.57], [6.36, 9.82, 18.46], [4.55, 7.25, 19.44], [4.55, 9.82, 20.33], [6.36, 8.78, 21.89], [6.36, 5.7, 21.91], [4.55, 7.39, 24.93], [4.55, 9.46, 24.95], [6.36, 8.42, 26.51], [6.37, 5.85, 27.41], [4.54, 8.42, 28.38], [4.55, 5.85, 29.29], [6.34, 9.92, 30.79], [6.38, 6.87, 30.86], [7.01, 10.26, 53.46], [7.02, 10.27, 51.64], [0.94, 1.69, 51.5], [3.26, 7.76, 50.48], [1.06, 9.32, 50.49], [2.16, 8.54, 49.01], [3.36, 10.26, 48.97], [0.94, 9.39, 47.65], [3.37, 7.68, 47.65], [7.0, 10.25, 46.27], [0.94, 1.68, 46.27], [3.37, 7.68, 44.9], [0.94, 9.39, 44.9], [2.16, 8.54, 43.52], [3.37, 10.25, 43.52], [0.94, 9.39, 42.14], [3.37, 7.68, 42.14], [7.0, 10.25, 40.77], [0.94, 1.68, 40.77], [3.37, 7.68, 39.39], [0.94, 9.39, 39.39], [2.16, 8.53, 38.04], [3.37, 10.25, 38.07], [1.05, 9.3, 36.57], [3.25, 7.76, 36.55], [7.03, 10.25, 35.41], [0.94, 1.68, 35.64], [7.26, 10.21, 33.62], [2.16, 3.4, 53.46], [2.17, 3.41, 51.64], [3.37, 5.12, 51.5], [5.68, 0.9, 50.48], [3.48, 2.46, 50.49], [4.58, 1.69, 49.01], [5.79, 3.4, 48.97], [3.37, 2.54, 47.65], [5.79, 0.82, 47.65], [2.16, 3.39, 46.27], [3.37, 5.11, 46.27], [5.79, 0.82, 44.9], [3.37, 2.54, 44.9], [4.58, 1.68, 43.52], [5.79, 3.39, 43.52], [3.37, 2.54, 42.14], [5.79, 0.82, 42.14], [2.16, 3.39, 40.77], [3.37, 5.11, 40.77], [5.79, 0.82, 39.39], [3.37, 2.54, 39.39], [4.58, 1.68, 38.03], [5.79, 3.4, 38.07], [3.49, 2.46, 36.54], [5.66, 0.9, 36.54], [2.13, 3.4, 35.41], [3.37, 5.1, 35.56], [1.97, 3.43, 33.61], [4.59, 6.83, 53.46], [4.59, 6.84, 51.64], [5.79, 8.55, 51.5], [0.83, 4.33, 50.48], [5.91, 5.89, 50.49], [7.01, 5.12, 49.01], [0.94, 6.83, 48.97], [5.79, 5.97, 47.65], [0.94, 4.25, 47.65], [4.58, 6.82, 46.27], [5.79, 8.54, 46.27], [0.94, 4.25, 44.9], [5.79, 5.97, 44.9], [7.0, 5.11, 43.52], [0.94, 6.82, 43.52], [5.79, 5.97, 42.14], [0.94, 4.25, 42.14], [4.58, 6.82, 40.77], [5.79, 8.54, 40.77], [0.94, 4.25, 39.39], [5.79, 5.97, 39.39], [7.0, 5.11, 38.04], [0.94, 6.82, 38.08], [5.9, 5.9, 36.56], [0.83, 4.35, 36.56], [4.58, 6.82, 35.38], [5.78, 8.55, 35.53], [4.59, 6.77, 33.57]], "largest_force_eV_per_A": 0.064}, "notes_on_the_results": {"warnings": ["In the slab of ScF₃, the elements' potentials have shifted from the bulk's by amounts that differ by 0.40 eV, and their mean places its edges.", "ScF₃'s bare levels, and so the dipole, are those of its partly filled plane, and may be far from a real surface's. So may the line-up, where the crystals hardly bond.", "The joined cell has rearranged, moving an atom of F in ScF₃ by 1.7 Å, and another search could end elsewhere.", "Alone, the slab of ScF₃ has rearranged, moving an atom of F by 1.5 Å, much as in the joined cell. Its bare levels are that slab's, and the work is measured against it."]}, "run_times": ["structure search with the learned potential PET-MAD and D3 (180 atoms): 379 s on 16 vCPUs (AMD EPYC).", "r²SCAN+rVV10 potentials and edges of a bulk crystal in our DFT code, 2 runs (4 to 8 atoms): 6 to 8 s each on 16 vCPUs (AMD EPYC).", "HSE06 band edges of a bulk crystal in our DFT code, 2 runs (4 to 8 atoms): 5 to 9 s each on 16 vCPUs (AMD EPYC).", "r²SCAN+rVV10 relaxation of a slab in our DFT code, 3 runs (84 to 180 atoms): 40 to 228 s each on 16 vCPUs (AMD EPYC, Intel Xeon).", "r²SCAN+rVV10 single point of a slab in our DFT code, 3 runs (84 to 180 atoms): 26 to 226 s each on 16 vCPUs (AMD EPYC)."]}